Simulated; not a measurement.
{"series": "Selective deposition: Hf(NMe₂)₄ [tetrakis(dimethylamido)hafnium] on a layer of BuNH₂ [butylamine] on each surface", "what_changes": "the surface", "about": "These values are gathered from the members' own records, and the series may have further members that aren't given here. A pair of members is compared in the methods that have both. The methods disagree on it if two put it in opposite orders, each by more than any stated margin, and it's otherwise too close to tell if one is within that margin. Signs are counted likewise. A percentage is null where the mean size is within the margin. Agreement between methods doesn't show that they're right.", "quantities": [{"quantity": "the whole precursor's adsorption energy on the full layer, in eV", "methods_and_checks": ["Plane-wave PAW DFT on slabs in the DFT code. Learned potentials proposed the structures, r²SCAN+rVV10 converged them, and any other method is a single point on those. Energies have no zero-point terms. Each member has the fastest of its searched reactions, by transition-state theory at 250 °C and 10 Pa, so the sort can change along the series. A product can fall back until its by-product leaves, or until a further step uses it up, which is assumed to take a second. An H atom that splits off an arriving molecule on a metal is assumed not to return. The layer is one packing in a small periodic cell, on an ideal slab, and a missing molecule repeats in every cell. A real layer has a range of gaps, and boundaries and dirt, and can spread aside to make room. A co-reactant can also change it, as by hydrolysing a silane's remaining ligands. So these numbers don't say whether a real film grows. No barrier in a layer has been checked against a measurement. Forty cases on layers were searched again, from another seed and with twice the effort. In r²SCAN+rVV10, 76 bound states moved by 0.06 eV on average (5% of the binding), and three were lower by 0.2 to 0.9 eV. 126 reactions' tops moved by 0.15 eV (13% of their mean distance from the gas's level): 12 were lower by 0.2 to 1.3 eV, and 14 higher by 0.2 to 1.0. So the fastest rate at 250 °C moved over a hundredfold on 17 of 75 faces. Both searches share their potentials and their rules for sites, and can miss the same path. These are calculated steps on ideal slabs, and no forecast of whether or where a film grows, even where the methods agree. A rule that we built on such steps called 22 of 50 published cases of selective deposition rightly (44%), where always saying “no selectivity” gets 25."], "members": [{"member": "amorphous HfO₂ with 6.7 OH per nm²", "r²SCAN+rVV10": -0.74, "rev-vdW-DF2": -0.64, "optB88-vdW": -1.02, "HSE06-D3(BJ)": -0.78, "ωB97M-V": -0.85}, {"member": "amorphous Si₃N₄ with 4.3 NH₂ and 4.3 NH per nm²", "r²SCAN+rVV10": -1.21, "rev-vdW-DF2": -0.9, "optB88-vdW": -1.4, "HSE06-D3(BJ)": -1.21, "ωB97M-V": -1.45}, {"member": "bare Ru(0001)", "r²SCAN+rVV10": -1.0, "rev-vdW-DF2": -0.83, "optB88-vdW": -1.22}]}, {"quantity": "the energy of the fastest reaction's top on the full layer, from the reactants, in eV", "methods_and_checks": ["Plane-wave PAW DFT on slabs in the DFT code. Learned potentials proposed the structures, r²SCAN+rVV10 converged them, and any other method is a single point on those. Energies have no zero-point terms. Each member has the fastest of its searched reactions, by transition-state theory at 250 °C and 10 Pa, so the sort can change along the series. A product can fall back until its by-product leaves, or until a further step uses it up, which is assumed to take a second. An H atom that splits off an arriving molecule on a metal is assumed not to return. The layer is one packing in a small periodic cell, on an ideal slab, and a missing molecule repeats in every cell. A real layer has a range of gaps, and boundaries and dirt, and can spread aside to make room. A co-reactant can also change it, as by hydrolysing a silane's remaining ligands. So these numbers don't say whether a real film grows. No barrier in a layer has been checked against a measurement. Forty cases on layers were searched again, from another seed and with twice the effort. In r²SCAN+rVV10, 76 bound states moved by 0.06 eV on average (5% of the binding), and three were lower by 0.2 to 0.9 eV. 126 reactions' tops moved by 0.15 eV (13% of their mean distance from the gas's level): 12 were lower by 0.2 to 1.3 eV, and 14 higher by 0.2 to 1.0. So the fastest rate at 250 °C moved over a hundredfold on 17 of 75 faces. Both searches share their potentials and their rules for sites, and can miss the same path. These are calculated steps on ideal slabs, and no forecast of whether or where a film grows, even where the methods agree. A rule that we built on such steps called 22 of 50 published cases of selective deposition rightly (44%), where always saying “no selectivity” gets 25."], "members": [{"member": "amorphous HfO₂ with 6.7 OH per nm²", "note": "Hf(NMe₂)₄ → HfC₈H₂₄N₄(H)*, with what it took from the face in brackets. Its product has a HfC₈H₂₅N₄ with no bond to the face or the layer. Whether that would stay wasn't calculated.", "r²SCAN+rVV10": 0.16, "rev-vdW-DF2": 0.43, "optB88-vdW": -0.05, "HSE06-D3(BJ)": 0.27, "ωB97M-V": 0.06}, {"member": "amorphous Si₃N₄ with 4.3 NH₂ and 4.3 NH per nm²", "note": "N–H* + Hf(NMe₂)₄ → N–Hf(NMe₂)₃* + HNMe₂.", "r²SCAN+rVV10": -0.8, "rev-vdW-DF2": -0.48, "optB88-vdW": -0.94, "HSE06-D3(BJ)": -0.78, "ωB97M-V": -0.95}, {"member": "bare Ru(0001)", "note": "Hf(NMe₂)₄ → C₈H₂₃HfN₄* + H*, by C–H scission.", "r²SCAN+rVV10": 0.14, "rev-vdW-DF2": 0.38, "optB88-vdW": 0.07}]}, {"quantity": "the whole precursor's adsorption energy on the layer with one molecule missing, in eV", "methods_and_checks": ["Plane-wave PAW DFT on slabs in the DFT code. Learned potentials proposed the structures, r²SCAN+rVV10 converged them, and any other method is a single point on those. Energies have no zero-point terms. Each member has the fastest of its searched reactions, by transition-state theory at 250 °C and 10 Pa, so the sort can change along the series. A product can fall back until its by-product leaves, or until a further step uses it up, which is assumed to take a second. An H atom that splits off an arriving molecule on a metal is assumed not to return. The layer is one packing in a small periodic cell, on an ideal slab, and a missing molecule repeats in every cell. A real layer has a range of gaps, and boundaries and dirt, and can spread aside to make room. A co-reactant can also change it, as by hydrolysing a silane's remaining ligands. So these numbers don't say whether a real film grows. No barrier in a layer has been checked against a measurement. Forty cases on layers were searched again, from another seed and with twice the effort. In r²SCAN+rVV10, 76 bound states moved by 0.06 eV on average (5% of the binding), and three were lower by 0.2 to 0.9 eV. 126 reactions' tops moved by 0.15 eV (13% of their mean distance from the gas's level): 12 were lower by 0.2 to 1.3 eV, and 14 higher by 0.2 to 1.0. So the fastest rate at 250 °C moved over a hundredfold on 17 of 75 faces. Both searches share their potentials and their rules for sites, and can miss the same path. These are calculated steps on ideal slabs, and no forecast of whether or where a film grows, even where the methods agree. A rule that we built on such steps called 22 of 50 published cases of selective deposition rightly (44%), where always saying “no selectivity” gets 25."], "members": [{"member": "amorphous HfO₂ with 6.7 OH per nm²", "r²SCAN+rVV10": -0.89, "rev-vdW-DF2": -0.76, "optB88-vdW": -1.13, "HSE06-D3(BJ)": -0.91, "ωB97M-V": -0.96}, {"member": "amorphous Si₃N₄ with 4.3 NH₂ and 4.3 NH per nm²", "r²SCAN+rVV10": -1.53, "rev-vdW-DF2": -1.19, "optB88-vdW": -1.64, "HSE06-D3(BJ)": -1.53, "ωB97M-V": -1.79}, {"member": "bare Ru(0001)", "r²SCAN+rVV10": -1.9, "rev-vdW-DF2": -1.3, "optB88-vdW": -1.54}]}, {"quantity": "the energy of the fastest reaction's top on the layer with one molecule missing, from the reactants, in eV", "methods_and_checks": ["Plane-wave PAW DFT on slabs in the DFT code. Learned potentials proposed the structures, r²SCAN+rVV10 converged them, and any other method is a single point on those. Energies have no zero-point terms. Each member has the fastest of its searched reactions, by transition-state theory at 250 °C and 10 Pa, so the sort can change along the series. A product can fall back until its by-product leaves, or until a further step uses it up, which is assumed to take a second. An H atom that splits off an arriving molecule on a metal is assumed not to return. The layer is one packing in a small periodic cell, on an ideal slab, and a missing molecule repeats in every cell. A real layer has a range of gaps, and boundaries and dirt, and can spread aside to make room. A co-reactant can also change it, as by hydrolysing a silane's remaining ligands. So these numbers don't say whether a real film grows. No barrier in a layer has been checked against a measurement. Forty cases on layers were searched again, from another seed and with twice the effort. In r²SCAN+rVV10, 76 bound states moved by 0.06 eV on average (5% of the binding), and three were lower by 0.2 to 0.9 eV. 126 reactions' tops moved by 0.15 eV (13% of their mean distance from the gas's level): 12 were lower by 0.2 to 1.3 eV, and 14 higher by 0.2 to 1.0. So the fastest rate at 250 °C moved over a hundredfold on 17 of 75 faces. Both searches share their potentials and their rules for sites, and can miss the same path. These are calculated steps on ideal slabs, and no forecast of whether or where a film grows, even where the methods agree. A rule that we built on such steps called 22 of 50 published cases of selective deposition rightly (44%), where always saying “no selectivity” gets 25."], "members": [{"member": "amorphous HfO₂ with 6.7 OH per nm²", "note": "O–H* + Hf(NMe₂)₄ → O–Hf(NMe₂)₃* + HNMe₂. Its top is a constrained structure, and no saddle.", "r²SCAN+rVV10": -0.46, "rev-vdW-DF2": -0.11, "optB88-vdW": -0.55, "HSE06-D3(BJ)": -0.34, "ωB97M-V": -0.6}, {"member": "amorphous Si₃N₄ with 4.3 NH₂ and 4.3 NH per nm²", "note": "N–H* + Hf(NMe₂)₄ → N–Hf(NMe₂)₃* + HNMe₂. Somewhere on its path other bonds changed too, or an inhibitor was pushed up.", "r²SCAN+rVV10": -1.14, "rev-vdW-DF2": -0.85, "optB88-vdW": -1.25, "HSE06-D3(BJ)": -1.15, "ωB97M-V": -1.3}, {"member": "bare Ru(0001)", "note": "Hf(NMe₂)₄ → C₈H₂₃HfN₄* + H*, by C–H scission.", "r²SCAN+rVV10": -1.51, "rev-vdW-DF2": -0.94, "optB88-vdW": -1.1}]}]}